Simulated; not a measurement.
{"formula": "YGeSbO5", "space_group": "Pbca", "property": "band gap", "method": {"name": "HSE06, without phonons or spin–orbit coupling, but for the values that name the coupling", "program": "dft", "known_error": "In our tests on crystals other than halides to which it gave 4 to 6 eV, HSE06 missed 14 measured band gaps by 0.4 eV on average, nearly always too narrow, and 28 edges of absorption by as much, either way."}, "notes": ["HSE06's band edges were sought on its k-mesh, at points where the ground state's bands lie at or near their edges, and where its own levels pointed to a narrower gap. So a place that symmetry doesn't fix is usually taken from those bands, and is only rough.", "The change that spin–orbit coupling makes to the gap is from HSE06 made self-consistent with it.", "Coordinates of k are in the reciprocal axes of the conventional cell."], "structure": {"cell": {"a": 5.301, "b": 15.16, "c": 10.972}, "sites": [["Y", "8c", 0.007, 0.052, 0.1407], ["Ge", "8c", 0.0116, 0.1, 0.5949], ["Sb", "8c", 0.057, 0.7342, 0.1525], ["O", "8c", 0.0661, 0.2018, 0.6711], ["O", "8c", 0.1404, 0.5238, 0.8116], ["O", "8c", 0.1723, 0.6252, 0.0352], ["O", "8c", 0.1934, 0.563, 0.5425], ["O", "8c", 0.2413, 0.1544, 0.2649]], "relaxed_in": "r²SCAN", "starting_structure": "a guess, made by putting other elements into another crystal's structure, and relaxing or resizing it with learned potentials"}, "values": {"band_gap_eV": 4.49, "gap_type": "indirect, but nearly direct", "valence_top_at": "near k = (0.25, 0, 0)", "conduction_bottom_at": "Γ", "least_direct_gap_eV": 4.5, "least_direct_gap_at": "Γ", "band_gap_with_spin_orbit_eV": 4.46, "least_direct_gap_with_spin_orbit_eV": 4.48}, "ground_state": {"method": "r²SCAN", "program": "dft", "energy_above_hull_meV_per_atom": 0, "band_gap_eV": 3.74, "band_gap_with_spin_orbit_eV": 3.71, "magnetic_order": "none"}, "notes_on_the_results": {"notes": ["At their nearest, the two edges' k-points lie 0.30 Å⁻¹ apart."]}, "run_times": {"this_property": ["HSE06 single point with band energies, 2 runs (64 atoms, 6 k-points): 34 s (bands at 1 k-point) and 64 s (bands at 7 k-points) on 32 vCPUs.", "HSE06+SOC single point with band energies (64 atoms, 6 k-points, bands at 1 k-point): 4.8 min on 32 vCPUs (Intel Xeon).", "Together these used 3.4 vCPU-hours."]}}